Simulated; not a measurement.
{"formula": "Sr3Pd16O32", "space_group": "P-1", "property": "magnetic ground state among collinear orders", "method": {"name": "r²SCAN", "program": "dft", "known_error": "On oxides and halides that come out as metals without a U in our tests, it told rightly whether a magnet has a net moment or is an antiferromagnet in 25 of 44, and gave moments to 32 of 38 that have no magnetic order. Its competing phases and elements may have used any of our builds. Put on one zero, their energies agreed within 0.13 meV per atom in nine of ten, but about one magnetic run in fifty ended in another state."}, "notes": ["The moments are spins alone, and a site's is that within a sphere whose radius is about 0.4 of its atom's shortest bond.", "A label such as Pd1 counts that element's sites, in the structure's order.", "The polarisation is averaged over about 0.1 eV.", "Without a U, r²SCAN can turn an insulating oxide or halide with moments into a metal.", "r²SCAN can give a metal moments that are too large, or that the real one lacks, and can choose the wrong order."], "caution": "Some of these results are doubtful; see the notes after them.", "structure": {"cell": {"a": 8.293, "b": 8.586, "c": 9.901, "alpha": 68.08, "beta": 70.86, "gamma": 75.63}, "sites": [["Sr", "1a", 0, 0, 0], ["Sr", "2i", 0.3148, 0.3088, 0.6862], ["Pd", "2i", 0.0564, 0.7739, 0.759], ["Pd", "2i", 0.1223, 0.7991, 0.3834], ["Pd", "2i", 0.1277, 0.4541, 0.3652], ["Pd", "2i", 0.1888, 0.4712, 0.9945], ["Pd", "2i", 0.3105, 0.0257, 0.5095], ["Pd", "2i", 0.376, 0.05, 0.1305], ["Pd", "2i", 0.3735, 0.7035, 0.1169], ["Pd", "2i", 0.4356, 0.7187, 0.7446], ["O", "2i", 0.0123, 0.3308, 0.0074], ["O", "2i", 0.1211, 0.0302, 0.219], ["O", "2i", 0.1146, 0.7088, 0.2215], ["O", "2i", 0.1267, 0.3555, 0.2157], ["O", "2i", 0.1298, 0.5476, 0.5246], ["O", "2i", 0.1338, 0.8845, 0.5375], ["O", "2i", 0.1342, 0.2236, 0.5288], ["O", "2i", 0.2299, 0.9108, 0.749], ["O", "2i", 0.2516, 0.5731, 0.7664], ["O", "2i", 0.3719, 0.2785, 0.967], ["O", "2i", 0.3613, 0.6107, 0.9671], ["O", "2i", 0.3595, 0.9529, 0.9752], ["O", "2i", 0.3845, 0.8038, 0.2699], ["O", "2i", 0.381, 0.4747, 0.2782], ["O", "2i", 0.4096, 0.1198, 0.2855], ["O", "2i", 0.493, 0.1713, 0.4859]], "relaxed_in": "r²SCAN", "starting_structure": "a guess, made by putting other elements into another crystal's structure, and relaxing or resizing it with learned potentials"}, "values": {"magnetic_order": "ferromagnetic", "kind_of_order_is_decided_in_this_method": false, "net_moment_μB_per_formula_unit": 5.97, "magnetisation_T": 0.11, "site_moments_μB": {"Pd1": 0.14, "Pd2": 0.33, "Pd3": 0.21, "Pd4": 0.13, "Pd5": 0.32, "Pd6": 0.26, "Pd7": 0.17, "Pd8": 0.26, "O1": 0.07, "O2": 0.03, "O3": 0.08, "O5": 0.08, "O7": 0.04, "O8": 0.1, "O9": 0.09, "O12": 0.12, "O13": 0.1, "O16": 0.1}, "spin_polarisation_at_fermi_level_percent": 83, "list_of_orders": [{"order": "parallel spins", "energy_meV_per_magnetic_atom": 0}, {"order": "spins opposed in all of the Pd6–Pd6 pairs at 2.99 Å, all of the Pd5–Pd8 pairs at 3.01 Å, all of the Pd2–Pd3 pairs at 3.02 Å and half of the Pd2–Pd5 pairs at 3.51 Å (0.2 μB on only 5/6 of the Pd)", "energy_meV_per_magnetic_atom": 5.8}, {"order": "spins opposed in all of the Pd5–Pd8 pairs at 3.01 Å, all of the Pd2–Pd3 pairs at 3.02 Å and half of the Pd2–Pd5 pairs at 3.51 Å (0.2 μB on only 2/3 of the Pd)", "energy_meV_per_magnetic_atom": 8.8}]}, "ground_state": {"method": "r²SCAN", "program": "dft", "energy_above_hull_meV_per_atom": 15}, "notes_on_the_results": {"notes": ["By their coarse meshes of k-points, the list's energies can be several meV off.", "The magnetic order is undecided, since the lowest states are too close to rank with confidence. One of them has opposed spins and no net moment, and the values are for another.", "This is the lowest state found from 15 collinear starts. The list's distances and energies, per magnetic atom, are from rougher runs with fewer k-points, on the structure relaxed from parallel spins. With the two compared states relaxed and with the full k-points, the best other state (spins opposed in all of the Pd6–Pd6 pairs at 2.99 Å and half of Pd2–Pd5 at 3.51 Å) lies 0.7 meV per magnetic atom higher. The list leaves out further states, from +9.0 up. The atoms that count as magnetic here are 3/4 of the Pd.", "The minority spin has a gap of 0.82 eV, with the Fermi level within 0.05 eV of its upper edge."]}}